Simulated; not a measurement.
{"reaction": "Ta(CH3)Cl4 + Al(CH3)3 → Ta(CH3)2Cl3 + Al(CH3)2Cl", "what": "Exchange of ligands in the gas: Cl on Ta changes places with CH3 on the Al of Al(CH3)3.", "about": "One reaction of two uncharged molecules in the gas. The first is a precursor for atomic layer or chemical vapour deposition, a fragment of one or the product of its earlier exchanges, and the other a co-reactant, etchant, by-product or radical that it may meet. Such reactions run where doses overlap, and are only analogues of those on a surface. The reaction was listed by rule, so the same pair may react faster in another way, and its molecules may never have been made. Each is taken as a monomer, though some, such as BH3 and many of Al's, dimerise. Formulas show which atoms are joined, and no multiple bonds.", "method": {"program": "PySCF 2.15.1, in Gaussian basis sets with density fitting. Elements beyond Kr have scalar-relativistic core potentials, and lighter ones no relativity.", "search": "The learned potential OrbMol-v2 searched each molecule's shapes, conformers and spins. It sought the path from random guesses with the bonds half made, and by drawing the free molecules together, and followed each saddle down on both sides. Isomers of one complex are taken to interconvert freely.", "structures": "The lowest few forms of each molecule and the lowest path's saddles were relaxed in ωB97X-D3(BJ), in def2-TZVP with def2-SVP on C and H. So were that path's intermediates, and the reactants' complex and the deepest one where the potential binds them by over 34 kJ/mol, in one whole spin. That functional also gave the harmonic vibrations (by finite differences), the dipoles, the Mayer bond orders and the Hirshfeld charges, whose free atoms are spherical, spin-restricted Hartree–Fock ones.", "energies": "Single points on those structures in def2-TZVPD, with no counterpoise correction. ωB97M-V is the main method, and each molecule has the spin that is lowest in it. Open shells are unrestricted, and so is a singlet saddle, pair's complex or molecule with a partly filled d shell, where ωB97X-D3(BJ) finds that lower. Those states were tested for stability only in that functional, from which the others start. The d⁰ molecules of Cr, Ru and Os were tested too, unless a doubt says otherwise, but are taken as open shells only where all four functionals prefer that by 8 kJ/mol or more, since exact exchange favours it. Other singlet molecules are restricted and untested. r²SCAN has no exact exchange, and usually puts barriers too low. Spin–orbit coupling is left out, but for the levels of free O, OH and halogen atoms, which are from separate first-order PBE0 runs in our DFT code.", "CCSD(T)": "On restricted Hartree–Fock orbitals with a frozen core, in def2-TZVPP, plus MP2's change on going to def2-QZVPP. It isn't extrapolated to a complete basis. Transition metals' outer s and p shells, and the d shells of Ga to Br and In to I, are correlated in these valence bases with no counterpoise correction, which overbinds their saddles and complexes (by up to 26 kJ/mol, or 39%, in a few tests in MP2).", "thermal_terms": "Ideal gases at 1 bar, of rigid rotors with unscaled harmonic vibrations, each in one conformer. The entropy of modes under about 100 cm⁻¹ is damped by Grimme's formula. All the methods share these terms.", "rates": "Transition-state theory from the free reactants over each saddle, with Eckart's tunnelling. That is in series with their meeting, as hard spheres 5 Å across, and with the products' parting, by detailed balance with such a meeting (or for a single product, with its falling apart at kT/h). They're forward rates, in the limit of high pressure, with any complex in a steady state. An error of 10 kJ/mol changes one eightfold at 300 °C. The shared entropies' error can be tenfold too, and isn't in the spread."}, "known_errors": ["Against measurements on small molecules, ωB97M-V missed three of our five marks. Its reaction enthalpies are off by 7 kJ/mol on average (8%) in 27 cases with no transition metal, which passed, and by 20 (24%) in 14 with one, which missed. Its 16 rates of abstraction are off threefold on average, which passed. Its 12 other rates are off twentyfold, and their changes between like cases by 106%, which missed. The worst are its only two of transition metals: Ti(NMe2)4 with NH3 is ten million times too slow, for no known reason, and Fe(CO)4 with H2, which changes spin, 20,000 times too fast. Its 20 activation energies are off by 7 kJ/mol (42%), which missed. In that order CCSD(T), which lacks that Ti case, is off by 6%, 16%, elevenfold, eightfold and 21%. Four more cases have no calculated rate. Nearly all the rates are of silanes and germanes, and none is of Mo, W, Ru, Rh or Ir, nor of an exchange between centres, a silylation, an addition to an oxo or a transfer of O.", "In 47 random cases with a rate, most of them small, a separate search from other random starts gave one over ten times higher in 1 (2%), by 300,000 times, and over ten times lower in 2.", "DFT refines only the potential's lowest saddle for a stage, unless that fails. "], "molecules": {"Ta(CH3)Cl4": {"spin": "singlet", "reacting_bonds": ["Ta–Cl 2.28 Å, order 1.19"], "charges_e": ["Ta +0.63"], "dipole_D": 1.41, "symmetry_number": 2}, "Al(CH3)3": {"spin": "singlet", "reacting_bonds": ["Al–C 1.96 Å, order 1.05"], "dipole_D": 0.01, "symmetry_number": 6}, "Ta(CH3)2Cl3": {"spin": "singlet", "reacting_bonds": ["Ta–C 2.14 Å, order 1.11"], "charges_e": ["Ta +0.65"], "dipole_D": 1.41, "symmetry_number": 2}, "Al(CH3)2Cl": {"spin": "singlet", "reacting_bonds": ["Al–Cl 2.11 Å, order 1.14"], "charges_e": ["Al +0.58"], "dipole_D": 2.18, "symmetry_number": 2}}, "reaction_enthalpy_at_298_K_kJ_mol": {"ωB97M-V": -36.3, "PW6B95-D3(BJ)": -31.5, "PBE0-D3(BJ)": -32.6, "r²SCAN-D4": -31.6, "CCSD(T)": -36.4, "range": "4.9 kJ/mol, 15% of their mean size", "signs": "agree"}, "of_which_zero_point_kJ_mol": 2.3, "reaction_entropy_at_298_K_J_mol_K": 3.7, "ωB97M-V_reaction_free_energy_at_1_bar_kJ_mol": {"100 °C": -38.0, "200 °C": -38.9, "300 °C": -39.8, "400 °C": -40.8}, "paths": [{"whole_spin": "singlet", "tries": 64, "path": "The lowest found. A lower one may exist.", "stages": [{"no_barrier": "On the potential the free reactants can fall together into an intermediate with both the old and the new bonds with no barrier. ωB97X-D3(BJ) single points at 21 places on that approach, from +3 to -90 kJ/mol over those molecules in their lowest spins, show none over 4 kJ/mol, though one between two of them wouldn't show, and that functional and basis tend to bind more than ωB97M-V does."}, {"no_barrier": "On the potential the free products can fall together into an intermediate with both the old and the new bonds with no barrier. ωB97X-D3(BJ) single points at 16 places on that approach, from +2 to -57 kJ/mol over those molecules in their lowest spins, show none over 4 kJ/mol, though one between two of them wouldn't show, and that functional and basis tend to bind more than ωB97M-V does."}], "lowest_complexes_found": [{"what": "the products' complex", "enthalpy_over_the_free_reactants_at_298_K_kJ_mol": {"ωB97M-V": -100.8, "PW6B95-D3(BJ)": -94.2, "PBE0-D3(BJ)": -92.8, "r²SCAN-D4": -88.3, "range": "12.5 kJ/mol, 13% of their mean size", "signs": "agree"}, "entropy_at_298_K_J_mol_K": -173.4, "parting": ["Ta–Cl 2.69 Å, order 0.42", "Al–C 4.91 Å, order 0.00"], "forming": ["Ta–C 2.12 Å, order 1.13", "Al–Cl 2.25 Å, order 0.70"], "other_bonds_between_the_two": ["Cl–Al 2.32 Å, order 0.56"], "charge_on_the_first_reactants_atoms_e": 0.05}, {"what": "an intermediate with both the old and the new bonds", "enthalpy_over_the_free_reactants_at_298_K_kJ_mol": {"ωB97M-V": -59.9, "PW6B95-D3(BJ)": -61.4, "PBE0-D3(BJ)": -58.3, "r²SCAN-D4": -53.5, "range": "7.9 kJ/mol, 14% of their mean size", "signs": "agree"}, "entropy_at_298_K_J_mol_K": -196.5, "parting": ["Ta–Cl 2.63 Å, order 0.47", "Al–C 2.17 Å, order 0.47"], "forming": ["Ta–C 2.32 Å, order 0.73", "Al–Cl 2.23 Å, order 0.69"], "other_bonds_between_the_two": ["Ta–H 2.25 Å, order 0.14"], "charge_on_the_first_reactants_atoms_e": 0.01}, {"what": "the reactants' complex", "enthalpy_over_the_free_reactants_at_298_K_kJ_mol": {"ωB97M-V": -28.2, "PW6B95-D3(BJ)": -30.6, "PBE0-D3(BJ)": -28.7, "r²SCAN-D4": -26.4, "range": "4.2 kJ/mol, 15% of their mean size", "signs": "agree"}, "entropy_at_298_K_J_mol_K": -161.5, "parting": ["Ta–Cl 2.37 Å, order 0.92", "Al–C 1.97 Å, order 1.04"], "forming": ["Ta–C 4.04 Å, order 0.02", "Al–Cl 2.62 Å, order 0.24"], "charge_on_the_first_reactants_atoms_e": 0.23}]}], "rates": {"no_saddle": "The methods enter only by the reaction's free energy, so their agreement says nothing of the rate's error.", "°C": [100, 200, 300, 400], "log10_rate_constant_cm3_per_molecule_and_s": {"ωB97M-V": [-9.5, -9.5, -9.4, -9.4], "PW6B95-D3(BJ)": [-9.5, -9.5, -9.5, -9.4], "PBE0-D3(BJ)": [-9.5, -9.5, -9.5, -9.4], "r²SCAN-D4": [-9.5, -9.5, -9.5, -9.4], "CCSD(T)": [-9.5, -9.5, -9.4, -9.4], "range": [0.0, 0.0, 0.1, 0.0]}, "ωB97M-V_log10_chance_per_collision": [0.0, 0.0, 0.0, 0.0], "ωB97M-V_limited_at_300_°C_by": "the reactants' meeting, so this is only a ceiling, and the need to line up can make the real rate far lower"}, "run_times": ["search over shapes, conformers and spins, with the learned potential OrbMol-v2, 4 runs (9 to 13 atoms): 26 to 31 s each on 4 vCPUs (AMD EPYC).", "ωB97X-D3(BJ) relaxations and vibrations, and single points in four functionals, in PySCF, 2 runs (9 to 12 atoms): 490 to 528 s each on 8 vCPUs (AMD EPYC, Intel Xeon).", "ωB97X-D3(BJ) relaxations and vibrations, and single points in four functionals, in PySCF, 2 runs (10 to 13 atoms): 141 to 320 s each on 4 vCPUs (AMD EPYC).", "search for a reaction's path, with the learned potential OrbMol-v2 (22 atoms): 887 s on 16 vCPUs (AMD EPYC).", "ωB97X-D3(BJ) single points along a path, in PySCF, 2 runs (22 atoms): 499 to 660 s each on 16 vCPUs (AMD EPYC, Intel Xeon).", "ωB97X-D3(BJ) relaxation of a complex, its vibrations, and single points in four functionals, in PySCF, 3 runs (22 atoms): 3,113 to 4,740 s each on 16 vCPUs (AMD EPYC, Intel Xeon).", "CCSD(T) in a triple-zeta basis, and MP2 in that and a quadruple-zeta one, in PySCF, 2 runs (9 to 12 atoms): 1,255 to 1,917 s each on 16 vCPUs (AMD EPYC, Intel Xeon).", "CCSD(T) in a triple-zeta basis, and MP2 in that and a quadruple-zeta one, in PySCF, 2 runs (10 to 13 atoms): 167 to 398 s each on 8 vCPUs (AMD EPYC)."]}